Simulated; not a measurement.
{"formula": "KBeInF6", "space_group": "P2_1/m", "property": "orbital make-up of the electronic states", "method": {"name": "r²SCAN, with Löwdin's projections of the states", "program": "our DFT code", "known_error": "In our tests on 61 crystals, our DFT code and VASP agreed within 0.05 eV on a centre and 1 point on a share nine times in ten, but another choice of orbitals often changes a share by 10 to 60% of itself, and typically moves a centre by 0.1 eV, or by 0.3 for an early metal's d and 0.7 for a metal's p."}, "notes": ["Our DFT code projects the states on free atoms' orbitals, made orthogonal by Löwdin's method, and our own script averages over energy, so counts and shares are approximate.", "A shell's centre is the mean energy of the middle 80% of its filled states, over all its element's atoms, and its marks are the means around their 10% and 90% points. Its count includes its share of the bonds, so a formally empty shell has one too.", "What a shell has below the lowest energy that is counted, as in the 2s bands of N, O and F, is left out, so its count can be short.", "Energies are from the valence-band top, and states are counted down to −12 eV, or −17 for K 3p and In 5s. A shell may have gaps between its marks, so its centre is a mean and needn't be a level. Weight in a distant band can pull a mark far out, and the centre too.", "The shares of the highest filled and the lowest empty state are means over any states that are degenerate with them. Those within 0.3 eV can differ, since a flatter band nearby can outweigh that state.", "The rest of the states lies in shells that aren't named, such as most elements' outer s, or in no orbital, as between the atoms. At the lowest empty state it is so large that the named shells are a poor description. Most metals' empty p shells aren't projected on, so their neighbours' counts and shares take in part of that weight.", "These states are calculated without spin–orbit coupling, which would split In 5p.", "The remaining notes are on the crystal's structure and ground state.", "The gap of a halide in r²SCAN is typically 25 to 35% too narrow, by our tests."], "structure": {"cell": {"a": 6.401, "b": 5.564, "c": 6.676, "beta": 112.72}, "sites": [["K", "2e", 0.0611, 0.25, 0.203], ["Be", "2e", 0.764, 0.25, 0.5384], ["In", "2e", 0.3956, 0.25, 0.8235], ["F", "2e", 0.5449, 0.25, 0.5787], ["F", "2e", 0.9756, 0.25, 0.7514], ["F", "4f", 0.2258, 0.5253, 0.5989], ["F", "4f", 0.3274, 0.0024, 0.0403]], "relaxed_in": "r²SCAN", "starting_structure": "a guess, made by putting other elements into another crystal's structure, and relaxing or resizing it with learned potentials"}, "values": {"filled_shells": {"K 3p": {"electrons_per_atom": 6.0, "centre_eV": -8.9, "lower_mark_eV": -9.0, "upper_mark_eV": -8.8}, "In 5s": {"electrons_per_atom": 0.4, "centre_eV": -4.36, "lower_mark_eV": -5.0, "upper_mark_eV": -2.7}, "In 5p": {"electrons_per_atom": 0.6, "centre_eV": -2.75, "lower_mark_eV": -3.8, "upper_mark_eV": -1.4}, "F 2p": {"electrons_per_atom": 5.6, "centre_eV": -1.39, "lower_mark_eV": -3.5, "upper_mark_eV": -0.2}}, "shares_within_0.3_eV_of_the_valence_band_top_percent": {"F 2p": 99, "the rest": 1}, "shares_within_0.3_eV_of_the_conduction_band_bottom_percent": {"In 5s": 48, "F 2p": 14, "In 5p": 1, "the rest": 37}, "shares_of_the_highest_filled_state_percent": {"F 2p": 99, "the rest": 1}, "shares_of_the_lowest_empty_state_percent": {"In 5s": 46, "F 2p": 12, "In 5p": 1, "the rest": 42}}, "ground_state": {"method": "r²SCAN", "program": "our DFT code", "energy_above_hull_meV_per_atom": 0, "magnetic_order": "none"}, "notes_on_the_results": {"notes": ["The highest energy at which K 3p holds most of the states is −8.79 eV, and the next band begins 3.60 eV above that."]}, "run_times": {"this_property": ["Our DFT code, r²SCAN single point with density of states (18 atoms, 100 k-points, 900-point k-mesh for the density of states): 40 s on 16 vCPUs (Intel Xeon)."]}}